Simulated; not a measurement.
{"series": "Adsorption of the hydrogen halides on Si(111), with one OH on each top Si atom, beyond DFT", "what_changes": "the halogen", "about": "These values are gathered from the members' own records, and the series may have further members that aren't given here. A pair of members is compared in the methods that have both. The methods disagree on it if two put it in opposite orders, each by more than any stated margin, and it's otherwise too close to tell if one is within that margin. Signs are counted likewise. A percentage is null where the mean size is within the margin. Agreement between methods doesn't show that they're right.", "quantities": [{"quantity": "adsorption energy, in eV", "methods_and_checks": ["Plane-wave PAW DFT, with one adsorbate in a periodic slab's cell. A learned potential proposed the poses, r²SCAN+rVV10 relaxed the best, and the other functionals took its lowest structure, which they relaxed again on metals and left as it was elsewhere, so another form may be lower in them. Each value is for the lowest structure found in which the adsorbate stays whole, counted from the clean slab and the free adsorbate, and is negative for binding. A member that reacted in every start, or in effect in its lowest structure, is missing. Reactions weren't searched for and no barrier was calculated, so a member with no remark on a lower product may be only metastable too. Members can also differ in their cell, as each one's coverage shows, and unlike surfaces in their slab's thickness and in how fully they're ended. The methods beyond DFT are single points on r²SCAN+rVV10's structures. The RPA takes the whole slab and PBEsol's orbitals, and rSE adds renormalised single excitations. A CCSD(T)-corrected value is RPA+rSE's on the slab, or failing that r²SCAN+rVV10's, plus CCSD(T)'s difference from it on a capped cluster."], "members": [{"member": "HF", "note": "0.9 per nm²; hydrogen-bonded; in r²SCAN+rVV10 its class is unchecked against measurements; in CCSD(T) its class is unchecked against measurements", "CCSD(T)-corrected": -0.67, "RPA+rSE": -0.76, "RPA": -0.58, "r²SCAN+rVV10": -0.8, "rev-vdW-DF2": -0.76, "RPBE-D3": -0.64, "HSE06-D3": -0.73, "ωB97M-V": -0.7}, {"member": "HCl", "note": "0.9 per nm²; H bonded to the surface's O at 1.21 Å, hydrogen-bonded, with 1 Cl–H bond much stretched; in r²SCAN+rVV10 its class is unchecked against measurements; its own record has a doubt; in CCSD(T) its class is unchecked against measurements", "CCSD(T)-corrected": -0.36, "RPA+rSE": -0.4, "RPA": -0.23, "r²SCAN+rVV10": -0.56, "rev-vdW-DF2": -0.54, "RPBE-D3": -0.41, "HSE06-D3": -0.54, "ωB97M-V": -0.38}], "agreement": {"margin": 0.05, "all methods": {"on_each_member's_sign": {"agree": 2, "disagree": 0}, "on_each_pair's_order": {"agree": 1, "disagree": 0}}, "RPA+rSE against CCSD(T)-corrected": {"on_each_member's_sign": {"agree": 2, "disagree": 0}, "on_each_pair's_order": {"agree": 1, "disagree": 0}, "mean_difference": -0.065, "mean_absolute_difference_as_percent_of_the_mean_size": 12.6, "mean_absolute_difference_in_changes_between_members_as_percent_of_their_mean_size": 16.1}, "RPA against CCSD(T)-corrected": {"on_each_member's_sign": {"agree": 2, "disagree": 0}, "on_each_pair's_order": {"agree": 1, "disagree": 0}, "mean_difference": 0.11, "mean_absolute_difference_as_percent_of_the_mean_size": 21.4, "mean_absolute_difference_in_changes_between_members_as_percent_of_their_mean_size": 12.9}, "r²SCAN+rVV10 against CCSD(T)-corrected": {"on_each_member's_sign": {"agree": 2, "disagree": 0}, "on_each_pair's_order": {"agree": 1, "disagree": 0}, "mean_difference": -0.165, "mean_absolute_difference_as_percent_of_the_mean_size": 32.0, "mean_absolute_difference_in_changes_between_members_as_percent_of_their_mean_size": 22.6}, "rev-vdW-DF2 against CCSD(T)-corrected": {"on_each_member's_sign": {"agree": 2, "disagree": 0}, "on_each_pair's_order": {"agree": 1, "disagree": 0}, "mean_difference": -0.135, "mean_absolute_difference_as_percent_of_the_mean_size": 26.2, "mean_absolute_difference_in_changes_between_members_as_percent_of_their_mean_size": 29.0}, "RPBE-D3 against CCSD(T)-corrected": {"on_each_member's_sign": {"agree": 2, "disagree": 0}, "on_each_pair's_order": {"agree": 1, "disagree": 0}, "mean_difference": -0.01, "mean_absolute_difference_as_percent_of_the_mean_size": 7.8, "mean_absolute_difference_in_changes_between_members_as_percent_of_their_mean_size": 25.8}, "HSE06-D3 against CCSD(T)-corrected": {"on_each_member's_sign": {"agree": 2, "disagree": 0}, "on_each_pair's_order": {"agree": 1, "disagree": 0}, "mean_difference": -0.12, "mean_absolute_difference_as_percent_of_the_mean_size": 23.3, "mean_absolute_difference_in_changes_between_members_as_percent_of_their_mean_size": 38.7}, "ωB97M-V against CCSD(T)-corrected": {"on_each_member's_sign": {"agree": 2, "disagree": 0}, "on_each_pair's_order": {"agree": 1, "disagree": 0}, "mean_difference": -0.025, "mean_absolute_difference_as_percent_of_the_mean_size": 4.9, "mean_absolute_difference_in_changes_between_members_as_percent_of_their_mean_size": 3.2}}}]}